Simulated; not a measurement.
{"series": "Paramagnetic pairs with Mo on a site of In in bixbyite In₂O₃, at the charge +2", "what_changes": "its partner (a small v is a vacancy)", "about": "These values are gathered from the members' own records, and the series may have further members that aren't given here. A pair of members is compared in the methods that have both. The methods disagree on it if two put it in opposite orders, each by more than any stated margin, and it's otherwise too close to tell if one is within that margin. Signs are counted likewise. A percentage is null where the mean size is within the margin. Agreement between methods doesn't show that they're right.", "quantities": [{"quantity": "the principal hyperfine coupling of ¹¹⁵In, for the shell and along the axis where it's largest in HSE06, in MHz", "methods_and_checks": ["These are calculated by DFT in VASP, in HSE06, a dielectric-dependent PBE0, r²SCAN and PBEsol, all at HSE06's static structure, with no spin–orbit coupling. Even in the hybrids, a small isotropic part can be off by tens of per cent or more for that reason, as each record's tests on radicals show. Each cell has one k-point. For the same spin density a coupling goes as 1/S. Against measured couplings, HSE06's median error in size was 7% for nuclei other than transition-metal guests' own, which passed our check, and 39% for those, which missed it: d³ and d⁵ ions were too small, and the d⁷ and d⁸ ions of Co, Ni and Cu too large."], "members": [{"member": "Al_In, S = 1/2", "note": "on site 1 of In's 2 kinds (6 O at a mean 2.18 Å in the crystal) and site 2 of In's 2 kinds (6 O at a mean 2.19 Å in the crystal). In PBEsol this coupling differs between the one k-point and a mesh by 23% of the larger.", "HSE06": 229.0, "DD-PBE0": 234.0, "r²SCAN": 311.0, "PBEsol": 463.0}, {"member": "Ga_In, S = 1/2", "note": "on site 2 of In's 2 kinds (6 O at a mean 2.19 Å in the crystal) and site 2 of In's 2 kinds (6 O at a mean 2.19 Å in the crystal). In PBEsol this coupling differs between the one k-point and a mesh by 10% of the larger.", "HSE06": 208.0, "DD-PBE0": 213.0, "r²SCAN": 278.0, "PBEsol": 348.0}, {"member": "Si_In, S = 1", "note": "on site 2 of In's 2 kinds (6 O at a mean 2.19 Å in the crystal) and site 2 of In's 2 kinds (6 O at a mean 2.19 Å in the crystal). In PBEsol this coupling differs between the one k-point and a mesh by 12% of the larger.", "HSE06": 159.0, "DD-PBE0": 163.0, "r²SCAN": 246.0, "PBEsol": 318.0}], "agreement": {"margin": 1.0, "all methods": {"on_each_member's_sign": {"agree": 3, "disagree": 0}, "on_each_pair's_order": {"agree": 3, "disagree": 0}}, "DD-PBE0 against HSE06": {"on_each_member's_sign": {"agree": 3, "disagree": 0}, "on_each_pair's_order": {"agree": 3, "disagree": 0}, "mean_difference": 4.67, "mean_absolute_difference_as_percent_of_the_mean_size": 2.3, "mean_absolute_difference_in_changes_between_members_as_percent_of_their_mean_size": 1.4}, "r²SCAN against HSE06": {"on_each_member's_sign": {"agree": 3, "disagree": 0}, "on_each_pair's_order": {"agree": 3, "disagree": 0}, "mean_difference": 79.7, "mean_absolute_difference_as_percent_of_the_mean_size": 40.1, "mean_absolute_difference_in_changes_between_members_as_percent_of_their_mean_size": 24.3}, "PBEsol against HSE06": {"on_each_member's_sign": {"agree": 3, "disagree": 0}, "on_each_pair's_order": {"agree": 3, "disagree": 0}, "mean_difference": 178.0, "mean_absolute_difference_as_percent_of_the_mean_size": 89.4, "mean_absolute_difference_in_changes_between_members_as_percent_of_their_mean_size": 134.3}}}, {"quantity": "the principal hyperfine coupling of ¹⁷O, for the shell and along the axis where it's largest in HSE06, in MHz", "methods_and_checks": ["These are calculated by DFT in VASP, in HSE06, a dielectric-dependent PBE0, r²SCAN and PBEsol, all at HSE06's static structure, with no spin–orbit coupling. Even in the hybrids, a small isotropic part can be off by tens of per cent or more for that reason, as each record's tests on radicals show. Each cell has one k-point. For the same spin density a coupling goes as 1/S. Against measured couplings, HSE06's median error in size was 7% for nuclei other than transition-metal guests' own, which passed our check, and 39% for those, which missed it: d³ and d⁵ ions were too small, and the d⁷ and d⁸ ions of Co, Ni and Cu too large."], "members": [{"member": "Al_In, S = 1/2", "note": "on site 1 of In's 2 kinds (6 O at a mean 2.18 Å in the crystal) and site 2 of In's 2 kinds (6 O at a mean 2.19 Å in the crystal). In PBEsol this coupling differs between the one k-point and a mesh by 13% of the larger.", "HSE06": -19.3, "DD-PBE0": -19.2, "r²SCAN": -23.5, "PBEsol": -20.7}, {"member": "Ga_In, S = 1/2", "note": "on site 2 of In's 2 kinds (6 O at a mean 2.19 Å in the crystal) and site 2 of In's 2 kinds (6 O at a mean 2.19 Å in the crystal). In PBEsol this coupling differs between the one k-point and a mesh by 10% of the larger.", "HSE06": -18.8, "DD-PBE0": -18.7, "r²SCAN": -23.0, "PBEsol": -19.6}, {"member": "Si_In, S = 1", "note": "on site 2 of In's 2 kinds (6 O at a mean 2.19 Å in the crystal) and site 2 of In's 2 kinds (6 O at a mean 2.19 Å in the crystal)", "HSE06": -9.98, "DD-PBE0": -9.99, "r²SCAN": -12.5, "PBEsol": -7.94}], "agreement": {"margin": 1.0, "all methods": {"on_each_member's_sign": {"agree": 3, "disagree": 0}, "on_each_pair's_order": {"agree": 2, "disagree": 0, "too_close_to_tell": 1}}, "DD-PBE0 against HSE06": {"on_each_member's_sign": {"agree": 3, "disagree": 0}, "on_each_pair's_order": {"agree": 2, "disagree": 0, "too_close_to_tell": 1}, "mean_difference": 0.0633, "mean_absolute_difference_as_percent_of_the_mean_size": 0.4, "mean_absolute_difference_in_changes_between_members_as_percent_of_their_mean_size": 1.2}, "r²SCAN against HSE06": {"on_each_member's_sign": {"agree": 3, "disagree": 0}, "on_each_pair's_order": {"agree": 2, "disagree": 0, "too_close_to_tell": 1}, "mean_difference": -3.64, "mean_absolute_difference_as_percent_of_the_mean_size": 22.7, "mean_absolute_difference_in_changes_between_members_as_percent_of_their_mean_size": 18.0}, "PBEsol against HSE06": {"on_each_member's_sign": {"agree": 3, "disagree": 0}, "on_each_pair's_order": {"agree": 2, "disagree": 0, "too_close_to_tell": 1}, "mean_difference": -0.0533, "mean_absolute_difference_as_percent_of_the_mean_size": 8.8, "mean_absolute_difference_in_changes_between_members_as_percent_of_their_mean_size": 36.9}}}]}